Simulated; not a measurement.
{"property": "local vibrational modes of a defect", "host": "wurtzite AlN", "formula": "AlN", "defect": "Si on a site of Al paired with a vacancy of N", "symbol": "Si_Al–v_N", "charge": "0", "space_group_of_the_host": "P6_3mc", "series": ["Local modes of Si on a site of Al paired with another defect, in wurtzite AlN", "Local modes of Si_Al–v_N in wurtzite AlN, by charge", "Local modes of Si_Al–v_N(0) across hosts"], "method": "Every value is calculated by DFT, and not measured, in the plane-wave PAW program VASP 6.6.1, and is in the meta-GGA r²SCAN unless it's under another method's name. The cell has 72 sites, on the lattice of r²SCAN in our DFT code, with one mean-value k-point, a cutoff of 500 eV and the PAW files Al, N_GW_new and Si. Each run began with a rough one in PBEsol. The form and spin that it starts from were the lowest at this charge in HSE06, in a search of many sites, shapes and spins in our DFT code, on an earlier build, in which this charge is stable for some Fermi levels. That leaves out states whose carrier spreads into the host's bands. Such a search misses a lower form in about 4% of cases. r²SCAN relaxed that start, and moved the light atom (Si#1) by ±0.02 Å along three axes. The other force constants began as the perfect supercell's in r²SCAN, with guessed springs for new bonds. Those that a local mode needs were then calculated, by further moves along it, until at least 95% of it lay along calculated moves. That analysis is by our own code. To compare methods, the screened hybrid HSE06 and the GGAs PBEsol and RPBE were each set to relax the defect in that cell, and to move one light atom there along its stiffest axis. All keep that one lattice. Each method's own would change its values. There is no dispersion term, spin–orbit coupling, temperature or zero-point expansion of the lattice.", "lab_check": "For modes of heavier atoms, r²SCAN passed a check against 45 measured lines in semiconductors, with none in an oxide. It found no mode for one. Its harmonic values of the rest were 2.0% off on average and 9% at worst, and its changes between defects in one host were 8% off, with the right sign in 269 of the 270 that were over 3%. HSE06 was about 2% off, and PBEsol and RPBE 3 to 4% too low. Over both H and heavier atoms, 45 isotope shifts were 4.6% off. Most of the measured lines were read in abstracts, reviews and tables, and no mode in a gap of the host's bands was among them.", "known_error": "In 95 defects in oxides, nitrides and other crystals with wide gaps, a cell of about twice this size changed local modes by 0.5% on average and 2.6% at most, but for one that relaxed otherwise. A 2×2×2 k-mesh changed those of about 120 defects by 0.2% on average and 3% at most. Harder PAW files at 950 eV changed 115 defects' modes by 0.5% on average and 7% at most. Moving every atom changed three defects' by at most 0.2%. A mode near a band's edge can count as local in one cell and not in another, and one can be missed if it's weakly localised, above all in a gap, or if it lies mostly on a displaced neighbour. Under 1,000 cm⁻¹ HSE06's values, which come from its forces, are now and then rough. ", "definitions": "A local mode here lies outside the perfect crystal's phonon bands (over 1% above their top, or in a gap and 2.5% clear of them), and has at least 30% of its kinetic energy on the light atoms and their neighbours. The defect's other atoms may have modes of their own, which are given apart, and only where they were calculated and lie over 2% above the bands. The point group is that of the atoms within about 3 Å of the defect, to 0.05 Å. Modes that it makes degenerate are given as one, at their mean, since the cell's shape and its k-points can split them, and can lower the point group too. Wavenumbers are harmonic unless they're called anharmonic, and are for each element's commonest isotope. Whether a mode shows in infrared absorption or Raman scattering isn't calculated. A light atom's force constants and own wavenumbers are with every other atom held, along its three principal axes, and aren't lines of a spectrum. Its quartiles are those of the wavenumbers among which its kinetic energy along that axis is shared once all atoms move. Inside the host's bands these are rough, since they rest mostly on the perfect crystal's force constants, and are no sharp lines. A small v is a vacancy.", "structure_in_r²SCAN": {"shape": "One Si lies on a 4-fold site of Al, with 3 N at 1.83 Å. A 4-fold site of N is empty, 1.93 Å from the Si.", "point_group": "C3v", "atoms_Å": {"Si#1": "0.000 0.000 0.000", "N#2": "1.482 -0.860 -0.644", "N#3": "-0.010 1.719 -0.640", "N#4": "-1.493 -0.857 -0.636"}, "largest_force_left_eV/Å": 0.004}, "electrons_in_r²SCAN": {"net_spin_μB": 0, "least_gap_within_one_spin_at_the_k_point_eV": 1.5, "energies_of_other_net_spins_above_it_unrelaxed_eV": {"2 μB": 0.93}}, "top_of_the_host's_phonon_bands_in_r²SCAN": "898 cm⁻¹, from the force constants of a perfect cell of 160 sites. Those lack the long-range field of the longest longitudinal optical waves, which may lie higher, or in a gap. Without that field a gap among the optical bands can also close, and a mode in it then isn't listed.", "local_modes": "In r²SCAN none was found about Si#1, whose motion is shared among the host's own modes, or only weakly localised.", "light_atoms_in_r²SCAN": [{"atom": "Si#1", "neighbours_Å": {"N#2": 1.83, "N#3": 1.834, "N#4": 1.835}, "principal_axes": [{"axis": "-0.05 0.01 1.00", "force_constant_eV/Å²": 20.1, "own_wavenumber_cm⁻¹": 442, "quartiles_cm⁻¹": [330, 390, 490]}, {"axis": "0.80 -0.60 0.05", "force_constant_eV/Å²": 17.3, "own_wavenumber_cm⁻¹": 410, "quartiles_cm⁻¹": [150, 310, 510]}, {"axis": "0.60 0.80 0.02", "force_constant_eV/Å²": 16.9, "own_wavenumber_cm⁻¹": 405, "quartiles_cm⁻¹": [150, 300, 500]}]}], "own_wavenumber_of_Si#1_along_its_stiffest_axis": {"by_method_cm⁻¹": {"r²SCAN": 442, "HSE06": 446, "PBEsol": 424, "RPBE": 430}, "methods'_range_as_%_of_their_mean": 5.0}, "bonds_by_method_Å": {"mean from Si#1 to N#2, N#3 and N#4": {"r²SCAN": 1.833, "HSE06": 1.83, "PBEsol": 1.832, "RPBE": 1.834}}, "host_crystal": {"primitive_cell_Å": ["3.1071 0.0000 0.0000", "-1.5536 2.6908 0.0000", "0.0000 0.0000 4.9789"], "supercell_matrices": {"72 sites": [[-3, -1, -1], [3, 1, -1], [0, -3, 1]]}}, "run_times": ["r²SCAN relaxation, force constants and local modes, in VASP, in the small cell (71 atoms): 820 s on 16 vCPUs (AMD EPYC).", "HSE06 relaxation and displacements, in VASP, in the small cell (71 atoms): 341 s on 16 vCPUs (AMD EPYC).", "PBEsol relaxation and displacements, in VASP, in the small cell (71 atoms): 132 s on 16 vCPUs (AMD EPYC).", "RPBE relaxation and displacements, in VASP, in the small cell (71 atoms): 159 s on 16 vCPUs (AMD EPYC).", "r²SCAN single point at another spin, in VASP, in the small cell (71 atoms): 120 s on 16 vCPUs (AMD EPYC)."]}